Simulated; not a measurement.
{"formula": "K4OsO4", "space_group": "I4/m", "property": "orbital make-up of the electronic states", "method": {"name": "r²SCAN, with Löwdin's projections of the states", "program": "our DFT code", "known_error": "In our tests on 61 crystals, our DFT code and VASP agreed within 0.05 eV on a centre and 1 point on a share nine times in ten, but another choice of orbitals often changes a share by 10 to 60% of itself, and typically moves a centre by 0.1 eV, or by 0.3 for an early metal's d and 0.7 for a metal's p."}, "notes": ["Our DFT code projects the states on free atoms' orbitals, made orthogonal by Löwdin's method, and our own script averages over energy, so counts and shares are approximate.", "A shell's centre is the mean energy of the middle 80% of its filled states, over all its element's atoms, and its marks are the means around their 10% and 90% points. Its count includes its share of the bonds, so a formally empty shell has one too.", "What a shell has below the lowest energy that is counted, as in the 2s bands of N, O and F, is left out, so its count can be short.", "Energies are from the valence-band top, and states are counted down to −12 eV, or −17 for K 3p. A shell may have gaps between its marks, so its centre is a mean and needn't be a level. Weight in a distant band can pull a mark far out, and the centre too.", "The shares of the highest filled and the lowest empty state are means over any states that are degenerate with them. Those within 0.3 eV can differ, since a flatter band nearby can outweigh that state.", "The rest of the states lies in shells that aren't named, such as most elements' outer s, or in no orbital, as between the atoms. Most metals' empty p shells aren't projected on, so their neighbours' counts and shares take in part of that weight.", "These states are calculated without spin–orbit coupling, which would split Os 5d.", "The remaining notes are on the crystal's structure and ground state.", "With spin–orbit coupling a gap in r²SCAN is usually too narrow, so it needn't be nearer the real one than the gap without.", "The magnetic orders were compared without spin–orbit coupling, which is strong on Os, and can change which is lowest.", "r²SCAN can choose the wrong magnetic order, or give one to a crystal that really has none."], "caution": "The crystal's structure or ground state is in some doubt; see the notes after the results.", "structure": {"cell": {"a": 7.76, "c": 5.413}, "sites": [["K", "8h", 0.2062, 0.4105, 0], ["Os", "2a", 0, 0, 0], ["O", "8h", 0.0745, 0.767, 0]], "relaxed_in": "r²SCAN", "starting_structure": "a guess, made by putting other elements into another crystal's structure, and relaxing or resizing it with learned potentials"}, "values": {"filled_shells": {"K 3p": {"electrons_per_atom": 5.9, "centre_eV": -14.04, "lower_mark_eV": -14.4, "upper_mark_eV": -13.8}, "Os 5d": {"electrons_per_atom": 5.7, "centre_eV": -3.58, "lower_mark_eV": -5.9, "upper_mark_eV": 0.0}, "O 2p": {"electrons_per_atom": 5.0, "centre_eV": -3.33, "lower_mark_eV": -5.6, "upper_mark_eV": -1.6}}, "shares_within_0.3_eV_of_the_valence_band_top_percent": {"Os 5d": 51, "O 2p": 46, "the rest": 3}, "shares_within_0.3_eV_of_the_conduction_band_bottom_percent": {"Os 5d": 52, "O 2p": 41, "the rest": 7}, "shares_of_the_highest_filled_state_percent": {"Os 5d": 51, "O 2p": 47, "the rest": 3}, "shares_of_the_lowest_empty_state_percent": {"Os 5d": 52, "O 2p": 40, "the rest": 8}}, "ground_state": {"method": "r²SCAN", "program": "our DFT code", "energy_above_hull_meV_per_atom": 0, "magnetic_order": "antiferromagnetic"}, "notes_on_the_results": {"notes": ["The highest energy at which K 3p holds most of the states is −13.74 eV, and the next band begins 7.50 eV above that.", "The remaining notes are on the crystal's structure and ground state.", "Without a U, the gap in r²SCAN of a compound with moments on an open d shell can be several times too narrow."]}, "run_times": {"this_property": ["Our DFT code, r²SCAN single point with density of states (18 atoms, 75 k-points, 700-point k-mesh for the density of states, spin-polarised): 4.0 min on 16 vCPUs (Intel Xeon)."]}}